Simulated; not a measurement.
{"reaction": "PtF6 + PH3 → Pt(PH2)F5 + HF", "what": "Protolysis in the gas: the PH2 of PH3 takes the place of F on Pt, and that leaves with its H.", "about": "One reaction of two uncharged molecules in the gas. The first is a precursor for atomic layer or chemical vapour deposition, a fragment of one or the product of its earlier exchanges, and the other a co-reactant, etchant, by-product or radical that it may meet. Such reactions run where doses overlap, and are only analogues of those on a surface. The reaction was listed by rule, so the same pair may react faster in another way, and its molecules may never have been made. Each is taken as a monomer, though some, such as BH3 and many of Al's, dimerise. Formulas show which atoms are joined, and no multiple bonds.", "method": {"program": "PySCF 2.15.1, in Gaussian basis sets with density fitting. Elements beyond Kr have scalar-relativistic core potentials, and lighter ones no relativity.", "search": "The learned potential OrbMol-v2 searched each molecule's shapes, conformers and spins. It sought the path from random guesses with the bonds half made, and by drawing the free molecules together, and followed each saddle down on both sides. Isomers of one complex are taken to interconvert freely.", "structures": "The lowest few forms of each molecule and the lowest path's saddles were relaxed in ωB97X-D3(BJ), in def2-TZVP with def2-SVP on C and H. So were that path's intermediates, and the reactants' complex and the deepest one where the potential binds them by over 34 kJ/mol, in one whole spin. That functional also gave the harmonic vibrations (by finite differences), the dipoles, the Mayer bond orders and the Hirshfeld charges, whose free atoms are spherical, spin-restricted Hartree–Fock ones.", "energies": "Single points on those structures in def2-TZVPD, with no counterpoise correction. ωB97M-V is the main method, and each molecule has the spin that is lowest in it. Open shells are unrestricted, and so is a singlet saddle, pair's complex or molecule with a partly filled d shell, where ωB97X-D3(BJ) finds that lower. Those states were tested for stability only in that functional, from which the others start. The d⁰ molecules of Cr, Ru and Os were tested too, unless a doubt says otherwise, but are taken as open shells only where all four functionals prefer that by 8 kJ/mol or more, since exact exchange favours it. Other singlet molecules are restricted and untested. r²SCAN has no exact exchange, and usually puts barriers too low. Spin–orbit coupling is left out, but for the levels of free O, OH and halogen atoms, which are from separate first-order PBE0 runs in our DFT code.", "CCSD(T)": "On restricted Hartree–Fock orbitals with a frozen core, in def2-TZVPP, plus MP2's change on going to def2-QZVPP. It isn't extrapolated to a complete basis. Transition metals' outer s and p shells, and the d shells of Ga to Br and In to I, are correlated in these valence bases with no counterpoise correction, which overbinds their saddles and complexes (by up to 26 kJ/mol, or 39%, in a few tests in MP2).", "thermal_terms": "Ideal gases at 1 bar, of rigid rotors with unscaled harmonic vibrations, each in one conformer. The entropy of modes under about 100 cm⁻¹ is damped by Grimme's formula. All the methods share these terms."}, "known_errors": ["Against measurements on small molecules, ωB97M-V missed three of our five marks. Its reaction enthalpies are off by 7 kJ/mol on average (8%) in 27 cases with no transition metal, which passed, and by 20 (24%) in 14 with one, which missed. Its 16 rates of abstraction are off threefold on average, which passed. Its 12 other rates are off twentyfold, and their changes between like cases by 106%, which missed. The worst are its only two of transition metals: Ti(NMe2)4 with NH3 is ten million times too slow, for no known reason, and Fe(CO)4 with H2, which changes spin, 20,000 times too fast. Its 20 activation energies are off by 7 kJ/mol (42%), which missed. In that order CCSD(T), which lacks that Ti case, is off by 6%, 16%, elevenfold, eightfold and 21%. Four more cases have no calculated rate. Nearly all the rates are of silanes and germanes, and none is of Mo, W, Ru, Rh or Ir, nor of an exchange between centres, a silylation, an addition to an oxo or a transfer of O.", "In 47 random cases with a rate, most of them small, a separate search from other random starts gave one over ten times higher in 1 (2%), by 300,000 times, and over ten times lower in 2.", "DFT refines only the potential's lowest saddle for a stage, unless that fails. "], "caution": "Some of these results are doubtful; see the notes after them.", "molecules": {"PtF6": {"spin": "triplet", "other_spins_over_it_kJ_mol": {"singlet, as one determinant that mixes spins (⟨S²⟩ is 1.00 in ωB97M-V), so the pure spin's gap can be twice this": {"ωB97M-V": 18.5, "PW6B95-D3(BJ)": 15.6, "PBE0-D3(BJ)": 16.4, "r²SCAN-D4": 15.9}}, "reacting_bonds": ["Pt–F 1.82 Å, order 0.93"], "charges_e": ["Pt +1.05"], "dipole_D": 0.0, "symmetry_number": 24}, "PH3": {"spin": "singlet", "reacting_bonds": ["H–P 1.42 Å, order 0.98"], "dipole_D": 0.72, "symmetry_number": 3}, "Pt(PH2)F5": {"spin": "triplet", "reacting_bonds": ["Pt–P 2.29 Å, order 0.82"], "charges_e": ["Pt +0.81"], "dipole_D": 8.69, "symmetry_number": 1}, "HF": {"spin": "singlet", "reacting_bonds": ["H–F 0.93 Å, order 0.97"], "dipole_D": 1.9, "symmetry_number": 1}}, "reaction_enthalpy_at_298_K_kJ_mol": {"ωB97M-V": -244.3, "PW6B95-D3(BJ)": -228.6, "PBE0-D3(BJ)": -229.6, "r²SCAN-D4": -182.4, "CCSD(T)": -251.4, "range": "69.0 kJ/mol, 30% of their mean size", "signs": "agree"}, "of_which_zero_point_kJ_mol": -0.6, "reaction_entropy_at_298_K_J_mol_K": 28.4, "ωB97M-V_reaction_free_energy_at_1_bar_kJ_mol": {"100 °C": -254.6, "200 °C": -257.3, "300 °C": -260.2, "400 °C": -263.3}, "paths": [{"whole_spin": "triplet", "tries": 240, "path": "None was found, which doesn't show that the reaction is slow.", "lowest_complexes_found": [{"what": "the products' complex", "enthalpy_over_the_free_reactants_at_298_K_kJ_mol": {"ωB97M-V": -284.6, "PBE0-D3(BJ)": -268.6, "r²SCAN-D4": -223.0, "range": "61.6 kJ/mol, 24% of their mean size", "signs": "agree"}, "entropy_at_298_K_J_mol_K": -104.1, "parting": ["Pt–F 3.40 Å, order 0.03", "H–P 2.75 Å, order 0.00"], "forming": ["Pt–P 2.31 Å, order 0.83", "H–F 0.96 Å, order 0.87"], "other_bonds_between_the_two": ["F–P 4.23 Å, order 0.16"], "charge_on_the_first_reactants_atoms_e": -0.54, "spin_on_them": 1.16}, {"what": "the reactants' complex", "enthalpy_over_the_free_reactants_at_298_K_kJ_mol": {"ωB97M-V": -197.1, "PW6B95-D3(BJ)": -176.1, "PBE0-D3(BJ)": -168.3, "r²SCAN-D4": -131.4, "range": "65.7 kJ/mol, 39% of their mean size", "signs": "agree"}, "entropy_at_298_K_J_mol_K": -114.1, "parting": ["Pt–F 2.01 Å, order 0.43", "H–P 1.40 Å, order 0.95"], "forming": ["Pt–P 3.27 Å, order 0.00", "H–F 2.43 Å, order 0.00"], "other_bonds_between_the_two": ["F–P 2.03 Å, order 0.43"], "charge_on_the_first_reactants_atoms_e": -0.45, "spin_on_them": 1.21}]}], "doubts": ["An open 5d shell has strong spin–orbit coupling, which is left out, and can move these energies by tens of kJ/mol.", "Some of these results are doubtful; see the notes after them."], "notes_on_the_results": {"caution": ["No singlet minimum was found for Pt(PH2)F5. In ωB97X-D3(BJ) every such start rearranged, the best to a form at least 443 kJ/mol lower, in which a new F–P bond has formed and a ligand has left the Pt. So the values below are for a high-lying triplet, and not for what the pair would really form."], "doubts": ["In ωB97X-D3(BJ) Pt(PH2)F5 has a singlet form at least 443 kJ/mol lower, in which a new F–P bond has formed and a ligand has left the Pt, so it may not last.", "A complex didn't converge in PW6B95-D3(BJ)."]}, "run_times": ["search over shapes, conformers and spins, with the learned potential OrbMol-v2, 4 runs (2 to 9 atoms): 12 to 52 s each on 4 vCPUs (AMD EPYC, Intel Xeon).", "ωB97X-D3(BJ) relaxations and vibrations, and single points in four functionals, in PySCF (7 atoms): 4,288 s on 16 vCPUs (AMD EPYC).", "ωB97X-D3(BJ) relaxations and vibrations, and single points in four functionals, in PySCF, 2 runs (2 to 4 atoms): 10 to 21 s each on 4 vCPUs (AMD EPYC).", "ωB97X-D3(BJ) relaxations and vibrations, and single points in four functionals, in PySCF (9 atoms): 3,280 s on 8 vCPUs (AMD EPYC).", "search for a reaction's path, with the learned potential OrbMol-v2, 2 runs (11 atoms): 186 to 487 s each on 16 vCPUs (AMD EPYC, Intel Xeon).", "ωB97X-D3(BJ) relaxation of a complex, its vibrations, and single points in four functionals, in PySCF, 2 runs (11 atoms): 4,359 to 7,251 s each on 8 vCPUs (AMD EPYC, Intel Xeon).", "CCSD(T) in a triple-zeta basis, and MP2 in that and a quadruple-zeta one, in PySCF (7 atoms): 3,444 s on 16 vCPUs (AMD EPYC).", "CCSD(T) in a triple-zeta basis, and MP2 in that and a quadruple-zeta one, in PySCF, 2 runs (2 to 4 atoms): 4 to 7 s each on 4 vCPUs (AMD EPYC).", "CCSD(T) in a triple-zeta basis, and MP2 in that and a quadruple-zeta one, in PySCF (9 atoms): 14,516 s on 32 vCPUs (Intel Xeon)."]}